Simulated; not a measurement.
{"film": "amorphous Ga–Zn oxide (Ga:Zn = 2:1)", "defect": "an added O₂ molecule", "series": "O₂ molecules in amorphous Ga–Zn oxide (Ga:Zn = 2:1), from site to site", "method": "Plane-wave PAW DFT in our DFT code, at the one k-point (¼, ¼, ¼) and at the film's own fixed lattice. r²SCAN found the structures, with the middle of a smooth cutoff at 330 eV in the searches and then at 540 eV. HSE06, DD-PBE0 and HISS are single points at those structures, at 510 eV. DD-PBE0 has 1/ε∞ = 0.313 of exact exchange, by the film's calculated ε∞, and HISS is a double range-separated hybrid. An even number of electrons was relaxed without spin, and then tested for a lower magnetic state in r²SCAN, but not in the hybrids. \"HSE06, relaxed\" is no single point, but has each structure converged again in HSE06. At each charge DFT relaxed starting structures about the site. Where a first round of those gave a form of the wanted sort, with an even number of electrons, a learned potential proposed more. The lowest form of that sort was taken, which needn't be the lowest in the cell. Where hops were searched, it then settled, step by step, into any lower minimum that it reaches with its charge kept, either over less than 0.2 eV or, if that minimum is no hop away, by a way no higher than its lowest hop. The film wasn't annealed about it. The two added O stay bonded: as a molecule at 0, a superoxide at −1 and a peroxide at −2. Unlike other even forms, the molecule was relaxed with spin, as a triplet, and has to keep at least 1.4 of its spin of 2 on its own atoms. Two separate added O may lie lower, and so may the charge −4, as two oxide ions. The first starts lay within about 3.5 Å of the chosen O, and were followed wherever they relaxed to. No dispersion correction was added, which would lower a molecule's energy in the film. Its turning and rattling are treated as harmonic vibrations, which is crude in a wide void. A hop moves the defect by over 1.5 Å, or changes which anions are bonded to each other. It keeps its charge all the way, and in r²SCAN has a barrier back of at least 0.15 eV. Ways on which the charge leaves for a band weren't aimed at, and don't count. A hop may only cross the void that it's in, and leaving that can take several times as much, so the lowest doesn't show how mobile it is. It starts beside its cell's widest void, so the barriers to leaving that are probably higher than those between narrower places. Only the triplet's moves to other voids were aimed at, and at most sites only to those in which the molecule has at least 1.6 of its spin. That shuts out narrow voids, and any where it shares its spin with the film's O. A way counts if it keeps 1.4 at every minimum, though it may have less at a saddle. Splitting, or bonding to the film's O as a singlet, may be easier. A hop's barrier is r²SCAN's highest saddle over the start, with no zero-point energy or correction for images. Where it has several, those within 0.1 eV of that one were tested too, and some lower ones, as where its prefactor is large. Its rate adds the waiting time over any of them that lengthens the wait by a quarter or more in some method. An untested one may still be the slowest. A rate is along that one way, and counts no time in any minimum but the start. A hop's end may fall further. A single hop may be undone, so these aren't the activation energies of diffusion. Climbing-image nudged elastic bands (NEBs) ran towards the likeliest neighbouring minima. A saddle was sought at each hump, and any that converged was relaxed down both sides, until saddles, or NEBs with no hump, joined the two ends, or a few rounds had run. The lowest hops found are given, with each sort of end in turn. Rates are from harmonic transition-state theory with quantum modes and no thermal expansion, times Skodje and Truhlar's tunnelling factor for a parabolic barrier. A prefactor is one saddle's rate divided by exp(−barrier/kT), so it includes the zero-point energy, which the barrier leaves out. Every method's rate has r²SCAN's prefactor, in which any other mode within 15 cm⁻¹ of zero counts as 15. The modes are the whole cell's, at the lower cutoff. Structures and charges are r²SCAN's. A way that was still unjoined after a few rounds of NEBs was dropped, unless those put it under every joined hop, in which case more were run. In, Ga and Zn count as bonded to O, F or N within 2.65, 2.35 and 2.5 Å, and to Cl within 0.35 more. Two anions are bonded within 2.1 Å, or 2.3 with Cl. A metal's count of O leaves out an added O₂. Its bond to O is broken or made if it passes that length by 0.15 Å on both sides.", "film's_making": "The film is modelled by 8 cubic, periodic and stoichiometric cells of 168 atoms, with no surface and no hydrogen of their own. A learned potential cooled each from a melt, at 10 K/ps from 1,900 to 700 K, at no pressure. r²SCAN relaxed the cells to zero pressure, though a cube keeps a shear stress of about 1 GPa, and aged them: it put a vacancy (neutral, and +2) or a proton at each O, or a hydride beside each metal atom, relaxed, undid that and relaxed again, and kept any form that was over 0.04 eV lower with no O–O or metal–metal bond. A wider search can still find lower ones. A sputtered or ALD film isn't made so, and its structure may differ.", "known_errors": "At 14 sites of seven such defects in two compositions, r²SCAN's search was repeated with about twice the starts and paths. Two, of F and Cl in an O's place, found lower starts and hadn't ended. Of the others' 14 lowest barriers, eight stayed within 0.05 eV, and six fell, by 3 to 23%, so a lower hop is often missed. Converged again in cells four times as large, in r²SCAN at the lower cutoff, 13 barriers moved by 0.06 eV (root mean square; 4% of their mean), and one of them by about 20%. Another, which moves 26 atoms, didn't converge there. At the same structures, 94 r²SCAN barriers, none of them O₂'s, differed in VASP by 0.05 eV (root mean square; 4% of their mean), and the oxide ion's by 9%. Against the RPA at the same structures, 131 barriers of F, Cl, N₂ and the oxide ion differed by 8% in r²SCAN, 4% in HSE06, 5% in DD-PBE0 and 14% in HISS (root mean squares, over their mean of 1.3 eV). These defects' prefactors weren't tested, and nor was the harmonic approximation.", "lab_check": "We know of no measured barrier or rate that is surely this defect's, so these values are unchecked.", "cell": {"atoms": "Ga48 Zn24 O96", "side_Å": 12.83, "film's_density_g/cm³": 5.08}, "site": "cell 1, site 148, an O that was chosen beside its cell's widest void", "charges": [{"charge": "0", "start": {"it_is": "a triplet O₂ molecule", "bonds": ["O–O at 1.205 Å"], "its_anions": [{"atom": "O", "its_metals_(and_how_many_O_each_has)": "none", "Bader_charge_e": -0.04, "spin": 0.95}, {"atom": "O", "its_metals_(and_how_many_O_each_has)": "none", "Bader_charge_e": -0.01, "spin": 0.98}]}, "other_charges'_lowest_forms,_with_electrons_at_the_conduction_edge": {"−1": {"away_Å": 0.7, "over_this_start,_with_that_move_but_no_barrier_eV": {"r²SCAN": -0.61, "HSE06": -0.85, "DD-PBE0": -1.39, "HISS": -1.23, "HSE06, relaxed": -0.88}}, "−2": {"away_Å": 1.5, "over_this_start,_with_that_move_but_no_barrier_eV": {"r²SCAN": -0.88, "HSE06": -1.3, "DD-PBE0": -2.34, "HISS": -2.02, "HSE06, relaxed": -1.36}}}, "search": "12 relaxations at neighbouring places, 6 NEBs and 3 saddles, some of which may be the same", "hops": [{"hop": "O₂ moves to another place", "its_move_Å": 4.79, "saddles_on_the_way": 2, "film's_change": {"furthest_move": "O by 4.96 Å", "move_over_0.5_Å": "5 O", "bonds_broken": "2 Zn–O", "bonds_made": "1 Ga–O and 1 Zn–O"}, "saddle": {"its_unstable_mode_moves_most": "O", "bonds": ["O–O at 1.217 Å"], "its_anions": [{"atom": "O", "its_metals_(and_how_many_O_each_has)": "none", "Bader_charge_e": -0.08, "spin": 0.89}, {"atom": "O", "its_metals_(and_how_many_O_each_has)": "Zn at 2.43 Å (4 O)", "Bader_charge_e": -0.06, "spin": 0.9}], "moving_O's_metals": "Zn at 2.43 Å (4 O)", "atoms_within_3.5_Å_of_the_moving_O_xyz": "O 0.00 0.00 0.00; O -0.33 -0.16 1.16; Zn -1.75 1.32 -1.05; O -2.51 -0.50 -0.31; O 2.31 -0.83 0.81; O -0.12 2.54 -0.59; O -0.36 -2.68 0.52; Ga 2.42 1.04 1.08; Ga 1.19 -2.24 1.31; O 1.02 1.96 1.93; Ga -2.07 -2.21 0.09; Ga -0.68 2.77 1.17; O 2.72 1.55 -0.67; O -1.61 0.64 -2.81; Ga 1.47 2.66 -1.42; O -1.30 1.79 2.67", "imaginary_wavenumber_cm⁻¹": 68}, "end": {"it_is": "a triplet O₂ molecule", "bonds": ["O–O at 1.214 Å"], "its_anions": [{"atom": "O", "its_metals_(and_how_many_O_each_has)": "none", "Bader_charge_e": -0.07, "spin": 0.9}, {"atom": "O", "its_metals_(and_how_many_O_each_has)": "none", "Bader_charge_e": -0.08, "spin": 0.89}]}, "end_over_the_start_eV": {"r²SCAN": 0.76, "HSE06": 0.92, "DD-PBE0": 0.86, "HISS": 0.78, "HSE06, relaxed": 0.91}, "barrier_eV": {"r²SCAN": 1.16, "HSE06": 1.32, "DD-PBE0": 1.26, "HISS": 1.19, "HSE06, relaxed": 1.31}, "barrier's_range_across_methods": {"eV": 0.16, "percent_of_their_mean": 12}, "zero-point_change_eV": 0.09, "rates": {"100 °C": {"prefactor_THz": 0.0019, "log10_of_the_rate_per_second": {"r²SCAN": -6.4, "HSE06": -8.5, "DD-PBE0": -7.8, "HISS": -6.9, "HSE06, relaxed": -8.4}, "range_in_decades": 2.1}, "250 °C": {"prefactor_THz": 0.0024, "log10_of_the_rate_per_second": {"r²SCAN": -1.8, "HSE06": -3.3, "DD-PBE0": -2.8, "HISS": -2.1, "HSE06, relaxed": -3.2}, "range_in_decades": 1.5}, "400 °C": {"prefactor_THz": 0.0026, "log10_of_the_rate_per_second": {"r²SCAN": 0.7, "HSE06": -0.4, "DD-PBE0": 0.0, "HISS": 0.5, "HSE06, relaxed": -0.4}, "range_in_decades": 1.2}}}], "barriers_of_the_other_hops_that_were_found,_in_r²SCAN_at_the_lower_cutoff_eV": [2.68], "notes": ["In r²SCAN, HSE06, DD-PBE0, HISS and relaxed HSE06, another charge's lowest form lies under the top of every hop that was found, so it may sooner change its charge in a film that has free electrons. Doing so in place may take more."]}], "note_on_the_runs": "A run of rough relaxations has up to four, with the time of all and the steps of the longest.", "run_times": ["rough r²SCAN relaxations of a search, in our DFT code, 3 runs (170 atoms): 960 to 1,307 s each on 8 vCPUs (AMD EPYC, AMD EPYC 9755).", "rough r²SCAN bands, with their saddles and descents, in our DFT code, 6 runs (170 atoms): 858 to 2,231 s each on 8 vCPUs (AMD EPYC).", "r²SCAN saddle search and single point, in our DFT code (170 atoms): 963 s on 16 vCPUs (Intel Xeon).", "single points in HSE06, DD-PBE0, HISS, with the search for lower states, in our DFT code (170 atoms): 5,144 s on 32 vCPUs (AMD EPYC).", "HSE06 saddle search and single point, in our DFT code (170 atoms): 1,810 s on 32 vCPUs (AMD EPYC).", "r²SCAN relaxation and single point, in our DFT code (170 atoms): 1,080 s on 16 vCPUs (Intel Xeon).", "single points in HSE06, DD-PBE0, HISS, with the search for lower states, in our DFT code (170 atoms): 217 s on one H100.", "HSE06 relaxation and single point, in our DFT code (170 atoms): 94 s on one H100.", "the whole cell's rough r²SCAN force constants, by finite differences, in our DFT code, 2 runs (170 atoms): 13,869 to 14,007 s each on 8 vCPUs (AMD EPYC)."]}